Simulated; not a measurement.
{"material": "amorphous Ge₂₈Si₁₀Ga₅Te₂₉.₁S₂₇.₉", "family": "chalcogenide glasses", "design": {"Ge": 28, "As": 0, "Sb": 0, "Si": 10, "Ga": 5, "chalcogens": {"Te": 51, "S": 49}}, "nominal_atomic_percent": {"Ge": 28, "Si": 10, "Ga": 5, "Te": 29.07, "S": 27.93}, "method": "One small cell of this glass, which a learned potential quenched from the melt. r²SCAN-D3 in the DFT code relaxed the atoms without spin, in a cell whose volume the potential had set, and HSE06 was run on the result. A gap lies between a cell's highest filled and lowest empty levels at Γ. The gap without tail states leaves about four orbitals per hundred atoms out of each band. The formation energy is from the elements' crystals, with no correction. The quench is many orders of magnitude faster than any real melt's, and the glass has no hydrogen or pores, so a deposited film may be denser or lighter. This composition may crystallise or unmix when it is really melted. In tests r²SCAN-D3 lowered the potential's resting cells by 20 to 75 meV/atom, so the potential's structures are approximate.", "check_against_measurements": "None of these values has been checked against measurements.", "atoms_in_the_cell": {"Ga": 4, "Ge": 22, "S": 22, "Si": 8, "Te": 23}, "shows_crystalline_order": false, "formation_energy_ev_per_atom": -0.22, "r2scan_gap_ev": 0.971, "r2scan_gap_without_tail_states_ev": 1.486, "hse06_gap_ev": 1.306, "hse06_gap_without_tail_states_ev": 1.881, "relaxation": {"converged": true, "steps": 16, "energy_change_ev": -3.118, "largest_force_left_ev_per_angstrom": 0.049}, "structure_from_the_learned_potential": {"cubic_cell_side_angstrom": 13.322, "positions_angstrom": {"Ga": [[11.163, 0.609, 3.603], [4.829, 11.554, 11.734], [9.635, 12.575, 7.403], [12.137, 4.712, 4.856]], "Ge": [[6.473, 8.929, 10.318], [3.9, 5.894, 1.736], [6.909, 10.023, 2.979], [5.466, 12.117, 2.626], [6.055, 2.306, 2.922], [2.603, 3.568, 12.8], [2.51, 8.453, 9.942], [4.914, 13.011, 0.387], [12.381, 8.463, 1.495], [2.204, 3.11, 3.485], [12.666, 2.445, 13.201], [1.074, 9.845, 11.689], [5.547, 8.094, 1.694], [8.281, 2.483, 4.073], [12.384, 10.217, 8.81], [1.533, 12.361, 12.169], [9.649, 6.119, 2.072], [9.067, 7.875, 12.639], [9.776, 3.697, 2.456], [10.844, 10.423, 1.773], [8.969, 0.375, 0.632], [10.096, 7.42, 4.144]], "S": [[7.619, 13.316, 6.607], [4.622, 4.501, 0.098], [0.062, 10.736, 5.173], [6.072, 9.521, 5.086], [12.231, 9.85, 11.037], [2.647, 6.168, 10.386], [12.329, 2.486, 8.111], [7.733, 3.451, 7.586], [5.161, 0.542, 4.026], [4.339, 4.594, 7.584], [3.533, 10.962, 3.035], [2.661, 8.323, 4.862], [8.902, 0.423, 3.137], [0.19, 12.167, 8.416], [1.309, 0.706, 5.762], [3.039, 12.202, 10.492], [12.852, 3.943, 11.316], [3.278, 10.962, 6.611], [5.988, 4.952, 10.343], [11.31, 0.096, 5.896], [5.642, 1.58, 9.195], [11.79, 2.94, 3.317]], "Si": [[4.427, 5.93, 9.269], [0.928, 2.323, 7.14], [13.279, 2.344, 10.043], [7.523, 1.398, 8.184], [5.914, 3.623, 8.675], [1.641, 9.655, 6.171], [4.039, 9.974, 4.837], [13.215, 12.508, 6.351]], "Te": [[1.338, 4.936, 1.607], [0.552, 8.162, 7.928], [2.312, 2.172, 9.243], [10.011, 10.055, 7.775], [4.633, 4.385, 3.864], [9.973, 5.533, 5.967], [9.487, 10.103, 4.044], [2.59, 0.902, 0.717], [4.772, 8.941, 12.469], [7.38, 6.344, 0.719], [9.922, 2.892, 13.251], [6.566, 1.686, 0.199], [12.374, 12.542, 1.794], [1.252, 4.473, 5.837], [12.549, 0.304, 11.387], [6.882, 11.482, 10.169], [4.889, 8.256, 8.299], [12.709, 7.279, 3.85], [11.329, 6.579, 13.291], [9.446, 0.617, 9.62], [1.477, 8.794, 0.688], [8.944, 10.412, 13.272], [8.705, 7.579, 10.117]]}}, "structure_relaxed_by_dft": {"cubic_cell_side_angstrom": 13.322, "positions_angstrom": {"Ga": [[11.174, 0.819, 3.646], [5.005, 11.548, 11.632], [9.713, 12.564, 7.489], [12.112, 4.772, 5.056]], "Ge": [[6.673, 8.744, 10.277], [3.773, 5.515, 1.197], [7.045, 9.933, 2.646], [5.608, 12.071, 2.612], [6.167, 2.301, 2.906], [2.186, 3.047, 12.861], [3.046, 8.717, 9.909], [5.123, 12.897, 0.359], [12.156, 8.667, 1.795], [2.067, 2.93, 3.461], [12.55, 2.677, 13.147], [1.151, 9.735, 11.729], [5.233, 7.651, 1.708], [8.234, 2.514, 4.245], [12.437, 10.18, 8.82], [1.63, 12.293, 12.034], [9.238, 6.357, 2.656], [8.488, 8.343, 13.136], [9.602, 3.905, 2.721], [10.79, 10.765, 1.732], [9.171, 0.634, 0.615], [9.595, 7.582, 4.962]], "S": [[7.753, 13.152, 6.504], [4.242, 4.034, 12.918], [0.215, 10.908, 5.097], [6.092, 9.079, 4.676], [12.297, 9.83, 11.015], [2.828, 6.35, 10.188], [12.316, 2.462, 8.042], [7.702, 3.334, 7.392], [5.009, 0.607, 3.804], [4.395, 4.495, 7.445], [3.67, 10.879, 2.823], [2.556, 8.318, 4.682], [8.975, 0.61, 3.095], [0.082, 12.196, 8.434], [1.425, 0.754, 5.939], [3.204, 12.249, 10.427], [12.432, 4.02, 11.184], [3.546, 10.897, 6.389], [6.023, 4.74, 10.227], [11.339, 0.104, 5.88], [5.658, 1.401, 8.979], [11.735, 3.14, 3.404]], "Si": [[4.564, 5.848, 9.122], [0.971, 2.409, 7.262], [13.171, 2.454, 10.017], [7.596, 1.285, 8.037], [5.932, 3.473, 8.525], [1.783, 9.77, 6.042], [4.119, 9.816, 4.586], [13.265, 12.599, 6.359]], "Te": [[1.206, 4.76, 1.58], [0.798, 8.388, 7.917], [2.268, 2.473, 9.416], [10.111, 10.016, 7.758], [4.493, 4.273, 3.528], [10.401, 5.463, 6.714], [9.381, 10.442, 3.88], [2.652, 0.452, 0.751], [4.928, 8.866, 12.358], [7.064, 5.786, 1.192], [9.824, 3.279, 0.149], [6.629, 1.699, 0.246], [12.487, 12.79, 1.916], [1.34, 4.441, 5.714], [12.602, 0.395, 11.452], [7.07, 11.283, 10.081], [5.5, 7.948, 8.082], [12.201, 7.496, 4.194], [10.751, 6.897, 0.473], [9.508, 0.78, 9.581], [1.207, 8.605, 0.771], [9.345, 10.953, 12.93], [8.801, 7.42, 10.64]]}}, "run_times": ["a learned potential's quench at 0.5 K/ps in LAMMPS, 4 melts to a run, 4 runs (399 to 401 atoms): 7,504 to 7,634 s each on 4 vCPUs (AMD EPYC).", "a learned potential's quench of 6 small cells in LAMMPS (79 atoms): 294 s on 4 vCPUs (AMD EPYC).", "r²SCAN-D3 relaxation, 6 runs (79 to 82 atoms): 96 to 404 s each on 16 vCPUs (AMD EPYC, Intel Xeon).", "r²SCAN-D3 single point, 6 runs (79 to 82 atoms): 10 to 14 s each on 16 vCPUs (AMD EPYC).", "HSE06 single point, 6 runs (79 to 82 atoms): 30 to 36 s each on 16 vCPUs (AMD EPYC)."]}